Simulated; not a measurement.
{"series": "Wet etching by water, helped by NH₄⁺, with 3 further water molecules: Si(OH)₃ bound to SiH₃ through a bridge", "what_changes": "the bridge", "about": "These values are gathered from the members' own records, and the series may have further members that aren't given here. A pair of members is compared in the methods that have both. The methods disagree on it if two put it in opposite orders, each by more than any stated margin, and it's otherwise too close to tell if one is within that margin. Signs are counted likewise. A percentage is null where the mean size is within the margin. Agreement between methods doesn't show that they're right.", "quantities": [{"quantity": "the free-energy barrier at 25 °C, in kJ/mol, as the largest rise from the separate reactants, their complex or an intermediate", "methods_and_checks": ["Each cluster is a free molecule, whose name gives the bond that breaks after a dash, or as atoms 1 and 2 of its SMILES, and one step's rate isn't a film's etch rate. The functionals' values are def2-TZVPD single points by PySCF 2.15.1, in SMD water unless another continuum is named, on B3LYP-D4's structures, which a learned potential proposed, and with B3LYP-D4's vibrations. Any CCSD(T) is Psi4 1.11's DLPNO, with MP2's correction to the basis limit and ωB97M-V's solvation. The separate reactants are the cluster alone, and the etchant with its waters, each at 1 mol/L but for water, which is pure. Every method's barrier is along the path whose top is the lowest found by ωB97M-V, though it may start from a minimum beside that path, and every method's highest free energy is on that same path, which needn't be the lowest by the other methods. These calculations missed their check against measurements. ωB97M-V's barriers are 13 kJ/mol (17%) off on average for molecules in water, and order 49 of 53 clearly different pairs rightly, but its differences are about as far off as the measured ones are large. Against films' etch rates it's 27 kJ/mol (30%) off for Si, Ge and their compounds, and 44 (54%) too low for metals' oxides. It orders only 24 of 35 clear pairs of films rightly, and wrongly makes nitride faster than silica in dilute HF, and Ge slower than Si in H₂O₂.", "Water's own path also runs in such a bath, so a barrier above water's doesn't mean that this etchant slows the step."], "members": [{"member": "Si(OH)₃–OSiH₃", "note": "Associative.", "ωB97M-V": 95.0, "PBE0-D3(BJ)": 86.8, "r²SCAN-D4": 79.1, "LC-ωPBE-D3(BJ)": 93.9, "ωB97M-V in C-PCM": 104.3}, {"member": "Si(OH)₃–NHSiH₃", "note": "Associative.", "ωB97M-V": 79.6, "PBE0-D3(BJ)": 72.0, "r²SCAN-D4": 58.8, "LC-ωPBE-D3(BJ)": 79.5, "ωB97M-V in C-PCM": 81.9}, {"member": "Si(OH)₃–N(SiH₃)₂", "note": "Associative.", "ωB97M-V": 107.6, "PBE0-D3(BJ)": 102.1, "r²SCAN-D4": 89.5, "LC-ωPBE-D3(BJ)": 108.2, "ωB97M-V in C-PCM": 110.5}], "agreement": {"margin": 4.0, "all methods": {"on_each_member's_sign": {"agree": 3, "disagree": 0}, "on_each_pair's_order": {"agree": 3, "disagree": 0}}, "PBE0-D3(BJ) against ωB97M-V": {"on_each_member's_sign": {"agree": 3, "disagree": 0}, "on_each_pair's_order": {"agree": 3, "disagree": 0}, "mean_difference": -7.1, "mean_absolute_difference_as_percent_of_the_mean_size": 7.5, "mean_absolute_difference_in_changes_between_members_as_percent_of_their_mean_size": 9.6}, "r²SCAN-D4 against ωB97M-V": {"on_each_member's_sign": {"agree": 3, "disagree": 0}, "on_each_pair's_order": {"agree": 3, "disagree": 0}, "mean_difference": -18.3, "mean_absolute_difference_as_percent_of_the_mean_size": 19.4, "mean_absolute_difference_in_changes_between_members_as_percent_of_their_mean_size": 17.5}, "LC-ωPBE-D3(BJ) against ωB97M-V": {"on_each_member's_sign": {"agree": 3, "disagree": 0}, "on_each_pair's_order": {"agree": 3, "disagree": 0}, "mean_difference": -0.2, "mean_absolute_difference_as_percent_of_the_mean_size": 0.6, "mean_absolute_difference_in_changes_between_members_as_percent_of_their_mean_size": 6.1}, "ωB97M-V in C-PCM against ωB97M-V": {"on_each_member's_sign": {"agree": 3, "disagree": 0}, "on_each_pair's_order": {"agree": 3, "disagree": 0}, "mean_difference": 4.83, "mean_absolute_difference_as_percent_of_the_mean_size": 5.1, "mean_absolute_difference_in_changes_between_members_as_percent_of_their_mean_size": 25.0}}}, {"quantity": "the path's highest free energy above the separate reactants at 25 °C, in kJ/mol", "methods_and_checks": ["Each cluster is a free molecule, whose name gives the bond that breaks after a dash, or as atoms 1 and 2 of its SMILES, and one step's rate isn't a film's etch rate. The functionals' values are def2-TZVPD single points by PySCF 2.15.1, in SMD water unless another continuum is named, on B3LYP-D4's structures, which a learned potential proposed, and with B3LYP-D4's vibrations. Any CCSD(T) is Psi4 1.11's DLPNO, with MP2's correction to the basis limit and ωB97M-V's solvation. The separate reactants are the cluster alone, and the etchant with its waters, each at 1 mol/L but for water, which is pure. Every method's barrier is along the path whose top is the lowest found by ωB97M-V, though it may start from a minimum beside that path, and every method's highest free energy is on that same path, which needn't be the lowest by the other methods. These calculations missed their check against measurements. ωB97M-V's barriers are 13 kJ/mol (17%) off on average for molecules in water, and order 49 of 53 clearly different pairs rightly, but its differences are about as far off as the measured ones are large. Against films' etch rates it's 27 kJ/mol (30%) off for Si, Ge and their compounds, and 44 (54%) too low for metals' oxides. It orders only 24 of 35 clear pairs of films rightly, and wrongly makes nitride faster than silica in dilute HF, and Ge slower than Si in H₂O₂.", "Water's own path also runs in such a bath, so a barrier above water's doesn't mean that this etchant slows the step."], "members": [{"member": "Si(OH)₃–OSiH₃", "ωB97M-V": 95.0, "PBE0-D3(BJ)": 86.8, "r²SCAN-D4": 79.1, "LC-ωPBE-D3(BJ)": 93.9, "ωB97M-V in C-PCM": 104.3}, {"member": "Si(OH)₃–NHSiH₃", "ωB97M-V": 79.6, "PBE0-D3(BJ)": 72.0, "r²SCAN-D4": 58.8, "LC-ωPBE-D3(BJ)": 79.5, "ωB97M-V in C-PCM": 81.9}, {"member": "Si(OH)₃–N(SiH₃)₂", "ωB97M-V": 107.6, "PBE0-D3(BJ)": 102.1, "r²SCAN-D4": 89.5, "LC-ωPBE-D3(BJ)": 108.2, "ωB97M-V in C-PCM": 110.5}], "agreement": {"margin": 4.0, "all methods": {"on_each_member's_sign": {"agree": 3, "disagree": 0}, "on_each_pair's_order": {"agree": 3, "disagree": 0}}, "PBE0-D3(BJ) against ωB97M-V": {"on_each_member's_sign": {"agree": 3, "disagree": 0}, "on_each_pair's_order": {"agree": 3, "disagree": 0}, "mean_difference": -7.1, "mean_absolute_difference_as_percent_of_the_mean_size": 7.5, "mean_absolute_difference_in_changes_between_members_as_percent_of_their_mean_size": 9.6}, "r²SCAN-D4 against ωB97M-V": {"on_each_member's_sign": {"agree": 3, "disagree": 0}, "on_each_pair's_order": {"agree": 3, "disagree": 0}, "mean_difference": -18.3, "mean_absolute_difference_as_percent_of_the_mean_size": 19.4, "mean_absolute_difference_in_changes_between_members_as_percent_of_their_mean_size": 17.5}, "LC-ωPBE-D3(BJ) against ωB97M-V": {"on_each_member's_sign": {"agree": 3, "disagree": 0}, "on_each_pair's_order": {"agree": 3, "disagree": 0}, "mean_difference": -0.2, "mean_absolute_difference_as_percent_of_the_mean_size": 0.6, "mean_absolute_difference_in_changes_between_members_as_percent_of_their_mean_size": 6.1}, "ωB97M-V in C-PCM against ωB97M-V": {"on_each_member's_sign": {"agree": 3, "disagree": 0}, "on_each_pair's_order": {"agree": 3, "disagree": 0}, "mean_difference": 4.83, "mean_absolute_difference_as_percent_of_the_mean_size": 5.1, "mean_absolute_difference_in_changes_between_members_as_percent_of_their_mean_size": 25.0}}}]}